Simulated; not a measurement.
{"series": "Wet etching by HO₂⁻, keeping its O–O bond, with 3 further water molecules: Ge(SiH₃)–SiH₃, with H or OH on the centre", "what_changes": "the number of OH groups on the centre", "about": "These values are gathered from the members' own records, and the series may have further members that aren't given here. A pair of members is compared in the methods that have both. The methods disagree on it if two put it in opposite orders, each by more than any stated margin, and it's otherwise too close to tell if one is within that margin. Signs are counted likewise. A percentage is null where the mean size is within the margin. Agreement between methods doesn't show that they're right.", "quantities": [{"quantity": "the free-energy barrier at 25 °C, in kJ/mol, as the largest rise from the separate reactants, their complex or an intermediate", "methods_and_checks": ["Each cluster is a free molecule, whose name gives the bond that breaks after a dash, or as atoms 1 and 2 of its SMILES, and one step's rate isn't a film's etch rate. The functionals' values are def2-TZVPD single points by PySCF 2.15.1, in SMD water unless another continuum is named, on B3LYP-D4's structures, which a learned potential proposed, and with B3LYP-D4's vibrations. Any CCSD(T) is Psi4 1.11's DLPNO, with MP2's correction to the basis limit and ωB97M-V's solvation. The separate reactants are the cluster alone, and the etchant with its waters, each at 1 mol/L but for water, which is pure. Every method's barrier is along the path whose top is the lowest found by ωB97M-V, though it may start from a minimum beside that path, and every method's highest free energy is on that same path, which needn't be the lowest by the other methods. These calculations missed their check against measurements. ωB97M-V's barriers are 13 kJ/mol (17%) off on average for molecules in water, and order 49 of 53 clearly different pairs rightly, but its differences are about as far off as the measured ones are large. Against films' etch rates it's 27 kJ/mol (30%) off for Si, Ge and their compounds, and 44 (54%) too low for metals' oxides. It orders only 24 of 35 clear pairs of films rightly, and wrongly makes nitride faster than silica in dilute HF, and Ge slower than Si in H₂O₂."], "members": [{"member": "GeH₂(SiH₃)–SiH₃", "note": "Direct. Its record lists a doubt.", "ωB97M-V": 132.1, "PBE0-D3(BJ)": 138.3, "r²SCAN-D4": 136.1, "LC-ωPBE-D3(BJ)": 151.0, "ωB97M-V in C-PCM": 124.9}, {"member": "Ge(SiH₃)(OH)₂–SiH₃", "note": "Associative.", "ωB97M-V": 101.9, "PBE0-D3(BJ)": 103.7, "r²SCAN-D4": 87.8, "LC-ωPBE-D3(BJ)": 116.8, "ωB97M-V in C-PCM": 96.9}], "agreement": {"margin": 4.0, "all methods": {"on_each_member's_sign": {"agree": 2, "disagree": 0}, "on_each_pair's_order": {"agree": 1, "disagree": 0}}, "PBE0-D3(BJ) against ωB97M-V": {"on_each_member's_sign": {"agree": 2, "disagree": 0}, "on_each_pair's_order": {"agree": 1, "disagree": 0}, "mean_difference": 4.0, "mean_absolute_difference_as_percent_of_the_mean_size": 3.4, "mean_absolute_difference_in_changes_between_members_as_percent_of_their_mean_size": 14.6}, "r²SCAN-D4 against ωB97M-V": {"on_each_member's_sign": {"agree": 2, "disagree": 0}, "on_each_pair's_order": {"agree": 1, "disagree": 0}, "mean_difference": -5.05, "mean_absolute_difference_as_percent_of_the_mean_size": 7.7, "mean_absolute_difference_in_changes_between_members_as_percent_of_their_mean_size": 59.9}, "LC-ωPBE-D3(BJ) against ωB97M-V": {"on_each_member's_sign": {"agree": 2, "disagree": 0}, "on_each_pair's_order": {"agree": 1, "disagree": 0}, "mean_difference": 16.9, "mean_absolute_difference_as_percent_of_the_mean_size": 14.4, "mean_absolute_difference_in_changes_between_members_as_percent_of_their_mean_size": 13.2}, "ωB97M-V in C-PCM against ωB97M-V": {"on_each_member's_sign": {"agree": 2, "disagree": 0}, "on_each_pair's_order": {"agree": 1, "disagree": 0}, "mean_difference": -6.1, "mean_absolute_difference_as_percent_of_the_mean_size": 5.2, "mean_absolute_difference_in_changes_between_members_as_percent_of_their_mean_size": 7.3}}}, {"quantity": "the path's highest free energy above the separate reactants at 25 °C, in kJ/mol", "methods_and_checks": ["Each cluster is a free molecule, whose name gives the bond that breaks after a dash, or as atoms 1 and 2 of its SMILES, and one step's rate isn't a film's etch rate. The functionals' values are def2-TZVPD single points by PySCF 2.15.1, in SMD water unless another continuum is named, on B3LYP-D4's structures, which a learned potential proposed, and with B3LYP-D4's vibrations. Any CCSD(T) is Psi4 1.11's DLPNO, with MP2's correction to the basis limit and ωB97M-V's solvation. The separate reactants are the cluster alone, and the etchant with its waters, each at 1 mol/L but for water, which is pure. Every method's barrier is along the path whose top is the lowest found by ωB97M-V, though it may start from a minimum beside that path, and every method's highest free energy is on that same path, which needn't be the lowest by the other methods. These calculations missed their check against measurements. ωB97M-V's barriers are 13 kJ/mol (17%) off on average for molecules in water, and order 49 of 53 clearly different pairs rightly, but its differences are about as far off as the measured ones are large. Against films' etch rates it's 27 kJ/mol (30%) off for Si, Ge and their compounds, and 44 (54%) too low for metals' oxides. It orders only 24 of 35 clear pairs of films rightly, and wrongly makes nitride faster than silica in dilute HF, and Ge slower than Si in H₂O₂."], "members": [{"member": "GeH₂(SiH₃)–SiH₃", "ωB97M-V": 132.1, "PBE0-D3(BJ)": 138.3, "r²SCAN-D4": 136.1, "LC-ωPBE-D3(BJ)": 151.0, "ωB97M-V in C-PCM": 124.9}, {"member": "Ge(SiH₃)(OH)₂–SiH₃", "ωB97M-V": 101.9, "PBE0-D3(BJ)": 103.7, "r²SCAN-D4": 87.8, "LC-ωPBE-D3(BJ)": 116.8, "ωB97M-V in C-PCM": 96.9}], "agreement": {"margin": 4.0, "all methods": {"on_each_member's_sign": {"agree": 2, "disagree": 0}, "on_each_pair's_order": {"agree": 1, "disagree": 0}}, "PBE0-D3(BJ) against ωB97M-V": {"on_each_member's_sign": {"agree": 2, "disagree": 0}, "on_each_pair's_order": {"agree": 1, "disagree": 0}, "mean_difference": 4.0, "mean_absolute_difference_as_percent_of_the_mean_size": 3.4, "mean_absolute_difference_in_changes_between_members_as_percent_of_their_mean_size": 14.6}, "r²SCAN-D4 against ωB97M-V": {"on_each_member's_sign": {"agree": 2, "disagree": 0}, "on_each_pair's_order": {"agree": 1, "disagree": 0}, "mean_difference": -5.05, "mean_absolute_difference_as_percent_of_the_mean_size": 7.7, "mean_absolute_difference_in_changes_between_members_as_percent_of_their_mean_size": 59.9}, "LC-ωPBE-D3(BJ) against ωB97M-V": {"on_each_member's_sign": {"agree": 2, "disagree": 0}, "on_each_pair's_order": {"agree": 1, "disagree": 0}, "mean_difference": 16.9, "mean_absolute_difference_as_percent_of_the_mean_size": 14.4, "mean_absolute_difference_in_changes_between_members_as_percent_of_their_mean_size": 13.2}, "ωB97M-V in C-PCM against ωB97M-V": {"on_each_member's_sign": {"agree": 2, "disagree": 0}, "on_each_pair's_order": {"agree": 1, "disagree": 0}, "mean_difference": -6.1, "mean_absolute_difference_as_percent_of_the_mean_size": 5.2, "mean_absolute_difference_in_changes_between_members_as_percent_of_their_mean_size": 7.3}}}]}